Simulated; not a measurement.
{"formula": "SrLa7", "space_group": "Fm-3m", "property": "Bader charges", "method": {"name": "r²SCAN, with Bader's analysis of the density", "program": "our DFT code", "known_error": "In our tests on over 100 crystals, our DFT code's and VASP's mean charges of an element differed by 0.01 e in the median, and by about 0.3 e at most, in perchlorates, where our DFT code's match a calculation with all the electrons."}, "notes": ["A Bader charge is not an oxidation state: in a salt it's usually smaller, and in an alloy it also counts how the atoms share the space.", "Our own script averages the atoms' charges, and gives any maximum of the density on a bond between two like atoms of a non-metal or metalloid to those atoms.", "Electrons between the atoms, as in an electride, count as an atom's unless the density has a maximum there."], "values": {"mean_charges_e": {"Sr": 0.9, "La": -0.13}, "mean_basin_volumes_Å3": {"La": 40.9, "Sr": 24.3}}, "structure": {"cell": {"a": 10.746}, "sites": [["La", "4a", 0, 0, 0], ["La", "24d", 0, 0.25, 0.25], ["Sr", "4b", 0.5, 0.5, 0.5]], "relaxed_in": "r²SCAN", "starting_structure": "a guess, made by putting other elements into a known structure and scaling its cell"}, "ground_state": {"method": "r²SCAN", "program": "our DFT code", "energy_above_hull_meV_per_atom": 77, "magnetic_order": "none"}, "run_times": {"this_property": ["Our DFT code, r²SCAN single point with Bader charges (8 atoms, 7×7×7 k-mesh): 12 s on 4 vCPUs (AMD EPYC)."]}}